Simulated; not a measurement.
{"film": "amorphous In–Ga–Zn oxide (In:Ga:Zn = 2:3:1)", "defect": "one Cl in place of an O", "series": "Cl atoms in place of O in amorphous In–Ga–Zn oxide (In:Ga:Zn = 2:3:1), from site to site", "method": "Plane-wave PAW DFT in our DFT code, at the one k-point (¼, ¼, ¼) and at the film's own fixed lattice. r²SCAN found the structures, with the middle of a smooth cutoff at 330 eV in the searches and then at 540 eV. HSE06, DD-PBE0 and HISS are single points at those structures, at 510 eV. DD-PBE0 has 1/ε∞ = 0.282 of exact exchange, by the film's calculated ε∞, and HISS is a double range-separated hybrid. An even number of electrons was relaxed without spin, and then tested for a lower magnetic state in r²SCAN, but not in the hybrids. \"HSE06, relaxed\" is no single point, but has each structure converged again in HSE06. At each charge DFT relaxed starting structures about the site. Where a first round of those gave a form of the wanted sort, with an even number of electrons, a learned potential proposed more. The lowest form of that sort was taken, which needn't be the lowest in the cell. Where hops were searched, it then settled, step by step, into any lower minimum that it reaches with its charge kept, either over less than 0.2 eV or, if that minimum is no hop away, by a way no higher than its lowest hop. The film wasn't annealed about it. At +1 it's the ion Cl⁻ at the chosen O's site, or within 2.5 Å of it. At −1, r²SCAN searched for a form that traps two further electrons on metals, of which one lies within 4.2 Å of that site or of the ion. Where there is none, or the level (+1/−1) lies over the conduction edge, it's a shallow donor as far as this search shows, and any such trap is at most metastable. Its starts had the ion at or beside its site, so that form and level are for an ion that has had no time to diffuse away. Parting into a neutral vacancy and a distant ion is often lower, and is estimated apart, where both were calculated. That adds the vacancy's formation energy to that of the added ion that is its cell's lowest in r²SCAN, with no interaction or barrier. Charge 0 wasn't searched, since all three traps of one electron that we tested gave it to the band in a larger cell. A hop moves the defect by over 1.5 Å, or changes which anions are bonded to each other. It keeps its charge all the way, and in r²SCAN has a barrier back of at least 0.15 eV. Ways on which the charge leaves for a band weren't aimed at, and don't count. A move of under 2.5 Å counts only if the ion both loses a metal and gains one. Changing places with an O was hardly searched. A hop may only cross the void that it's in, and leaving that can take several times as much, so the lowest doesn't show how mobile it is. Its hops were aimed at places between the film's atoms. Most leave its own site vacant, though an O may move in. Those by way of a second vacancy, which may be far lower, weren't searched. A hop's barrier is r²SCAN's highest saddle over the start, with no zero-point energy or correction for images. Where it has several, those within 0.1 eV of that one were tested too, and some lower ones, as where its prefactor is large. Its rate adds the waiting time over any of them that lengthens the wait by a quarter or more in some method. An untested one may still be the slowest. A rate is along that one way, and counts no time in any minimum but the start. A hop's end may fall further. A single hop may be undone, so these aren't the activation energies of diffusion. Climbing-image nudged elastic bands (NEBs) ran towards the likeliest neighbouring minima. A saddle was sought at each hump, and any that converged was relaxed down both sides, until saddles, or NEBs with no hump, joined the two ends, or a few rounds had run. The lowest hops found are given, with each sort of end in turn. Rates are from harmonic transition-state theory with quantum modes and no thermal expansion, times Skodje and Truhlar's tunnelling factor for a parabolic barrier. A prefactor is one saddle's rate divided by exp(−barrier/kT), so it includes the zero-point energy, which the barrier leaves out. Every method's rate has r²SCAN's prefactor, in which any other mode within 15 cm⁻¹ of zero counts as 15. The modes are the whole cell's, at the lower cutoff. Structures and charges are r²SCAN's. A way that was still unjoined after a few rounds of NEBs was dropped, unless those put it under every joined hop, in which case more were run. In, Ga and Zn count as bonded to O, F or N within 2.65, 2.35 and 2.5 Å, and to Cl within 0.35 more. Two anions are bonded within 2.1 Å, or 2.3 with Cl. A metal's count of O leaves out an added O₂. Its bond to O is broken or made if it passes that length by 0.15 Å on both sides.", "film's_making": "The film is modelled by 8 cubic, periodic and stoichiometric cells of 174 atoms, with no surface and no hydrogen of their own. A learned potential cooled each from a melt, at 10 K/ps from 1,900 to 700 K, at no pressure. r²SCAN relaxed the cells to zero pressure, though a cube keeps a shear stress of about 1 GPa, and aged them: it put a vacancy (neutral, and +2) or a proton at each O, or a hydride beside each metal atom, relaxed, undid that and relaxed again, and kept any form that was over 0.04 eV lower with no O–O or metal–metal bond. A wider search can still find lower ones. A sputtered or ALD film isn't made so, and its structure may differ.", "known_errors": "At 14 sites of seven such defects in two compositions, r²SCAN's search was repeated with about twice the starts and paths. Two, of F and Cl in an O's place, found lower starts and hadn't ended. Of the others' 14 lowest barriers, eight stayed within 0.05 eV, and six fell, by 3 to 23%, so a lower hop is often missed. Converged again in cells four times as large, in r²SCAN at the lower cutoff, 13 barriers moved by 0.06 eV (root mean square; 4% of their mean), and one of them by about 20%. Another, which moves 26 atoms, didn't converge there. At the same structures, 94 r²SCAN barriers, none of them O₂'s, differed in VASP by 0.05 eV (root mean square; 4% of their mean), and the oxide ion's by 9%. Against the RPA at the same structures, 131 barriers of F, Cl, N₂ and the oxide ion differed by 8% in r²SCAN, 4% in HSE06, 5% in DD-PBE0 and 14% in HISS (root mean squares, over their mean of 1.3 eV). These defects' prefactors weren't tested, and nor was the harmonic approximation.", "lab_check": "We know of no measured barrier or rate that is surely this defect's, so these values are unchecked.", "cell": {"atoms": "In24 Ga36 Zn12 O102", "side_Å": 13.04, "film's_density_g/cm³": 5.81}, "site": "cell 4, site 168 (In2Ga), an O that was chosen at random, apart from its cell's others", "charges": [{"charge": "+1", "start": {"it_is": "a chloride ion", "its_anions": [{"atom": "Cl", "its_metals_(and_how_many_O_each_has)": "Ga at 2.26 Å (3 O), In at 2.49 Å (4 O), In at 2.92 Å (5 O)", "Bader_charge_e": -0.67}]}, "search": "18 relaxations at neighbouring places, 12 NEBs and 13 saddles, some of which may be the same", "hops": [{"hop": "Cl changes places with an O", "its_move_Å": 3.56, "its_metals": {"kept": "Ga", "lost": "In2", "gained": "Zn"}, "from_its_site_at_the_start_and_the_end_Å": [0.5, 3.5], "an_O_ends_within_1_Å_of_where_it_was": true, "saddles_on_the_way": 2, "film's_change": {"furthest_move": "Cl by 3.56 Å", "move_over_0.5_Å": "1 Cl, 2 O, 3 Zn and 1 In", "bonds_broken": "1 In–O and 3 Zn–O", "bonds_made": "1 In–O and 2 Zn–O"}, "saddle": {"its_unstable_mode_moves_most": "O", "its_anions": [{"atom": "Cl", "its_metals_(and_how_many_O_each_has)": "In at 2.48 Å (3 O), In at 2.65 Å (4 O)", "Bader_charge_e": -0.64}], "moving_O's_metals": "Ga at 1.73 Å (3 O), Zn at 1.90 Å (4 O)", "atoms_within_3.5_Å_of_the_moving_O_xyz": "O 0.00 0.00 0.00; Ga -1.34 -0.36 1.02; Zn 1.36 -0.35 -1.28; O 0.91 1.23 -2.28; Cl 0.93 0.11 2.63; O 2.90 -0.48 0.09; O -2.96 -0.09 0.28; Ga 0.16 2.72 -1.51; Zn 2.22 -2.22 0.51; In 1.28 2.40 1.75; O -1.65 2.61 -1.30; O -1.80 -0.63 2.78; O -0.63 -2.96 -1.66", "imaginary_wavenumber_cm⁻¹": 96}, "end": {"it_is": "a chloride ion", "its_anions": [{"atom": "Cl", "its_metals_(and_how_many_O_each_has)": "Ga at 2.17 Å (3 O), Zn at 2.48 Å (3 O)", "Bader_charge_e": -0.63}]}, "end_over_the_start_eV": {"r²SCAN": -0.35, "HSE06": -0.35, "DD-PBE0": -0.35, "HISS": -0.38, "HSE06, relaxed": -0.34}, "barrier_eV": {"r²SCAN": 1.68, "HSE06": 1.88, "DD-PBE0": 1.93, "HISS": 2.12, "HSE06, relaxed": 1.88}, "barrier's_range_across_methods": {"eV": 0.44, "percent_of_their_mean": 23}, "zero-point_change_eV": -0.05, "rates": {"100 °C": {"prefactor_THz": 36.0, "log10_of_the_rate_per_second": {"r²SCAN": -9.1, "HSE06": -11.8, "DD-PBE0": -12.5, "HISS": -15.1, "HSE06, relaxed": -11.8}, "range_in_decades": 5.9}, "250 °C": {"prefactor_THz": 31.0, "log10_of_the_rate_per_second": {"r²SCAN": -2.7, "HSE06": -4.6, "DD-PBE0": -5.1, "HISS": -6.9, "HSE06, relaxed": -4.6}, "range_in_decades": 4.2}, "400 °C": {"prefactor_THz": 29.0, "log10_of_the_rate_per_second": {"r²SCAN": 0.9, "HSE06": -0.6, "DD-PBE0": -1.0, "HISS": -2.4, "HSE06, relaxed": -0.6}, "range_in_decades": 3.3}}}], "barriers_of_the_other_hops_that_were_found,_in_r²SCAN_at_the_lower_cutoff_eV": [2.27, 2.49], "notes": ["r²SCAN's search also met a minimum 0.61 eV under the start, with the defect 3.4 Å away and 4 of the atoms moved by over 0.5 Å."]}], "note_on_the_runs": "A run of rough relaxations has up to four, with the time of all and the steps of the longest.", "run_times": ["rough r²SCAN relaxations of a search, in our DFT code, 5 runs (174 atoms): 523 to 1,748 s each on 4 vCPUs (AMD EPYC 9755, Intel Xeon).", "rough r²SCAN bands, with their saddles and descents, in our DFT code, 12 runs (174 atoms): 269 to 4,013 s each on 4 vCPUs (AMD EPYC, AMD EPYC 9755, Intel Xeon).", "r²SCAN saddle search and single point, in our DFT code (174 atoms): 543 s on 8 vCPUs (Intel Xeon).", "single points in HSE06, DD-PBE0, HISS, with the search for lower states, in our DFT code, 2 runs (174 atoms): 55 to 60 s each on one H100.", "HSE06 saddle search and single point, in our DFT code (174 atoms): 31 s on one H100.", "r²SCAN relaxation and single point, in our DFT code (174 atoms): 575 s on 8 vCPUs (Intel Xeon).", "HSE06 relaxation and single point, in our DFT code (174 atoms): 25 s on one H100.", "the whole cell's rough r²SCAN force constants, by finite differences, in our DFT code, 2 runs (174 atoms): 201 to 206 s each on one H100."]}